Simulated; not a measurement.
{"subject": "Segregation of Au to the Σ3 (112)[1-10] symmetric tilt boundary of Cu (fcc)", "series": ["Guests at the Σ3 (112)[1-10] symmetric tilt boundary of Cu (fcc), in which the guest changes", "Au at the grain boundaries of Cu (fcc), in which the boundary changes", "Au at the Σ3 (112)[1-10] symmetric tilt boundary of fcc metals, in which the host changes"], "method": "Plane-wave PAW r²SCAN, at a cutoff of 450 eV, with no spin–orbit coupling, zero-point energy or entropy. The periodic cell has 232 sites and one guest for every 0.63 nm² of the boundary, 8.0 Å from its images. Its size is fixed, and its second boundary, whose atoms are held, is 21.3 Å away. The learned potential PET-MAD proposed forms at the boundary from 25 starts. r²SCAN relaxed 7 of those forms, mostly the likeliest to be lowest. The perfect crystal, in a cell of 108 sites, was searched likewise. The starts had the guest both on sites and in holes, and an atom that it replaces goes to the perfect crystal. A guest beside a vacancy wasn't tried, and a large one may lie lower there. Relaxations ran to 0.015 eV/Å, looser than the program's default, on 6 k-points with a Gaussian smearing of 0.25 eV. Each energy is a single point on 21 k-points, at a smearing of 0.15 eV, with a search for lower electronic states, extrapolated to no smearing. In those the program solves a few k-points and interpolates to the rest, which isn't its default, and the search's trials take a coarser mesh. The other cells' meshes are about as dense. The other methods are such single points on r²SCAN's lowest structures, scaled to their own volume of Cu: PBEsol (360 eV, lengths × 0.9964) and RPBE (360 eV, lengths × 1.0269). Neighbours are an element's atoms up to 1.25 times as far as its nearest. A segregation energy is a form's energy less that of the guest's lowest form in the perfect crystal, so a negative one means that the boundary binds it. Whether the guest would dissolve or precipitate isn't tested.", "known_errors": "In our tests on 14 cases in metals, twice the area moved the lowest segregation energy by 0.04 eV on average (6% of the mean size, and at most 0.20 eV), and the change in the work of separation by 0.05 eV on average (5% of the mean size, and at most 0.39 eV). Harder searches on other potentials found a form over 0.05 eV lower, in the bulk or at the boundary, in none of 40 random cases, and on the faces in 1 of 40.", "lab_check": "This sort missed its lab check, of segregation energies in metals. Differences between guests' enthalpies in one metal were off by 0.43 eV, or 139% of their measured size. The median of three of our higher-energy boundaries stood for a polycrystal. Ours is the lowest site's energy at 0 K, while a measurement is made hot, and averages over many sites.", "clean_boundary": {"method": "r²SCAN", "crystal": "fcc", "sigma": 3, "disorientation_deg": 60.0, "energy_J_m2": 0.657, "excess_volume_A": 0.1, "work_of_separation_J_m2": 2.94, "roomiest_hole_radius_A": 1.91, "roomiest_hole_radius_in_the_bulk_A": 1.79, "repeat_in_coincidence_cells": 1, "found_by": "A search of 1,000 trials on interatomic potentials, ranked by the learned PET-MAD, varied the grains' slide, the boundary's number of atoms and its repeat, at the crystal's composition. r²SCAN relaxed the lowest candidates, and this is the lowest of those that ended soundly, or the simplest that ties with it."}, "in_the_perfect_crystal": [{"form": "in place of Cu", "r²SCAN": {"site_without_the_guest": {"neighbours": "12 Cu at a mean 2.53 Å", "Voronoi_volume_A3": 11.4}, "guest_to_neighbours_A": {"Cu": [2.6, 2.6, 2.6, 2.6, 2.6, 2.6, 2.6, 2.6, 2.6, 2.6, 2.6, 2.6]}, "guest_Voronoi_volume_A3": 12.4, "largest_move_of_the_host_A": 0.07, "guest_Bader_charge_e": -0.59}}], "at_the_boundary": [{"form": "in place of Cu, 1.6 Å from the plane (the roomiest site)", "such_places_per_nm2": 6.39, "r²SCAN": {"site_without_the_guest": {"neighbours": "13 Cu at a mean 2.60 Å", "Voronoi_volume_A3": 12.1}, "guest_to_neighbours_A": {"Cu": [2.59, 2.59, 2.59, 2.59, 2.61, 2.61, 2.64, 2.64, 2.7, 2.7, 2.71, 2.82, 2.82]}, "guest_Voronoi_volume_A3": 12.9, "largest_move_of_the_host_A": 0.14, "guest_Bader_charge_e": -0.57, "segregation_energy_eV": -0.23}}, {"form": "in place of Cu, 0.9 Å from the plane", "such_places_per_nm2": 6.39, "r²SCAN": {"site_without_the_guest": {"neighbours": "12 Cu at a mean 2.58 Å", "Voronoi_volume_A3": 12.0}, "guest_to_neighbours_A": {"Cu": [2.54, 2.55, 2.55, 2.59, 2.59, 2.6, 2.6, 2.66, 2.79, 2.8, 2.92, 2.92, 2.99]}, "guest_Voronoi_volume_A3": 13.3, "largest_move_of_the_host_A": 0.2, "guest_Bader_charge_e": -0.52, "segregation_energy_eV": -0.21}}, {"form": "in place of Cu, 3.2 Å from the plane", "such_places_per_nm2": 6.39, "r²SCAN": {"site_without_the_guest": {"neighbours": "13 Cu at a mean 2.61 Å", "Voronoi_volume_A3": 12.0}, "guest_to_neighbours_A": {"Cu": [2.54, 2.54, 2.55, 2.59, 2.59, 2.61, 2.61, 2.74, 2.74, 2.78, 2.79, 2.84, 2.88]}, "guest_Voronoi_volume_A3": 13.0, "largest_move_of_the_host_A": 0.16, "guest_Bader_charge_e": -0.54, "segregation_energy_eV": -0.2}}, {"form": "in place of Cu, on the plane", "such_places_per_nm2": 6.39, "r²SCAN": {"site_without_the_guest": {"neighbours": "11 Cu at a mean 2.51 Å", "Voronoi_volume_A3": 11.7}, "guest_to_neighbours_A": {"Cu": [2.53, 2.58, 2.59, 2.59, 2.59, 2.59, 2.6, 2.6, 2.62, 2.62, 2.73]}, "guest_Voronoi_volume_A3": 13.1, "largest_move_of_the_host_A": 0.38, "guest_Bader_charge_e": -0.54, "segregation_energy_eV": -0.11}}, {"form": "in place of Cu, 2.5 Å from the plane", "such_places_per_nm2": 6.39, "r²SCAN": {"site_without_the_guest": {"neighbours": "11 Cu at a mean 2.51 Å", "Voronoi_volume_A3": 11.7}, "guest_to_neighbours_A": {"Cu": [2.5, 2.55, 2.56, 2.6, 2.6, 2.6, 2.6, 2.61, 2.61, 2.63, 2.63]}, "guest_Voronoi_volume_A3": 12.9, "largest_move_of_the_host_A": 0.17, "guest_Bader_charge_e": -0.55, "segregation_energy_eV": -0.08}}, {"form": "in place of Cu, 1.1 Å from the plane", "such_places_per_nm2": 6.39, "r²SCAN": {"site_without_the_guest": {"neighbours": "11 Cu at a mean 2.50 Å", "Voronoi_volume_A3": 11.6}, "guest_to_neighbours_A": {"Cu": [2.54, 2.54, 2.56, 2.56, 2.57, 2.59, 2.59, 2.59, 2.59, 2.62, 2.63]}, "guest_Voronoi_volume_A3": 12.7, "largest_move_of_the_host_A": 0.22, "guest_Bader_charge_e": -0.57, "segregation_energy_eV": -0.04}}, {"form": "in place of Cu, 0.9 Å from the plane (the tightest site)", "such_places_per_nm2": 6.39, "r²SCAN": {"site_without_the_guest": {"neighbours": "12 Cu at a mean 2.51 Å", "Voronoi_volume_A3": 11.0}, "guest_to_neighbours_A": {"Cu": [2.53, 2.53, 2.54, 2.54, 2.56, 2.56, 2.58, 2.58, 2.58, 2.59, 2.6, 2.79]}, "guest_Voronoi_volume_A3": 12.1, "largest_move_of_the_host_A": 0.33, "guest_Bader_charge_e": -0.6, "segregation_energy_eV": 0.21}}], "lowest_form": {"segregation_energy_eV": {"r²SCAN": -0.23, "PBEsol": -0.23, "RPBE": -0.18}, "agreement": "The methods agree on the sign. In r²SCAN, PBEsol and RPBE the boundary binds the guest. They span 0.05 eV, or 22% of the largest."}, "cohesion": {"method": "The cell is parted at the weakest cut that was found for the clean boundary (others may be as weak) by 13 Å of vacuum, with a dipole correction, and relaxed. The change in the work of separation is the guest's energy on the faces less that in its lowest form at the boundary (Rice and Wang's measure), so a positive one strengthens it and a negative one embrittles it. This is ideal brittle parting, with no plasticity, and it matters only as far as the guest gathers there. r²SCAN relaxed 4 of the potential's forms on the faces.", "lab_check": "This sort passed its lab check, of the sign of a guest's effect on cohesion in metals. Most of those measurements are loose, and the size of the change is unchecked.", "with_the_guest_in_its_lowest_form_on_or_just_under_either_face": {"form": "in place of Cu, 0.3 Å beyond the outermost plane of a face", "r²SCAN": {"site_without_the_guest": {"neighbours": "7 Cu at a mean 2.48 Å"}, "guest_to_neighbours_A": {"Cu": [2.59, 2.59, 2.59, 2.6, 2.6, 2.64, 2.64]}, "largest_move_of_the_host_A": 0.1, "guest_Bader_charge_e": -0.47, "change_in_work_function_eV": 0.1, "segregation_energy_eV": -0.67}, "change_in_work_of_separation_eV_per_guest": {"r²SCAN": -0.43, "PBEsol": -0.35, "RPBE": -0.39}, "at_this_coverage": {"r²SCAN": {"J_m2": -0.11, "percent_of_the_clean_work": -3.7}}, "agreement": "The methods agree on the sign. In r²SCAN, PBEsol and RPBE it lowers the work of separation of the boundary. They span 0.08 eV, or 19% of the largest."}, "with_the_guest_left_where_that_cut_finds_it": {"form": "in place of Cu, 0.3 Å beneath the outermost plane of a face, though open to the vacuum", "r²SCAN": {"site_without_the_guest": {"neighbours": "9 Cu at a mean 2.51 Å"}, "guest_to_neighbours_A": {"Cu": [2.56, 2.56, 2.58, 2.58, 2.59, 2.59, 2.72, 2.72, 2.73]}, "largest_move_of_the_host_A": 0.1, "guest_Bader_charge_e": -0.51, "change_in_work_function_eV": 0.03, "segregation_energy_eV": -0.54}, "change_in_work_of_separation_eV_per_guest": {"r²SCAN": -0.31, "PBEsol": -0.26, "RPBE": -0.27}, "at_this_coverage": {"r²SCAN": {"J_m2": -0.08, "percent_of_the_clean_work": -2.7}}, "agreement": "The methods agree on the sign. In r²SCAN, PBEsol and RPBE it lowers the work of this parting, which isn't the easiest. They span 0.05 eV, or 16% of the largest."}}, "structure": {"about": "The lowest form at the boundary, relaxed in r²SCAN, in Å, from the guest outwards. The boundary is normal to z.", "cell": [[5.057, 6.193, 0.0], [-5.057, 6.193, 0.0], [0.0, 0.0, 42.538]], "atoms": "Au 0.00 0.00 0.00; Cu -1.30 -2.19 0.44; Cu 1.30 -2.19 0.44; Cu -2.59 0.00 -0.02; Cu 2.59 0.00 -0.02; Cu -1.30 1.74 1.44; Cu 1.30 1.74 1.44; Cu -1.30 2.07 -1.00; Cu 1.30 2.07 -1.00; Cu -1.28 -0.02 -2.38; Cu 1.28 -0.02 -2.38; Cu 0.00 -2.10 -1.72; Cu 1.27 -0.52 2.46; Cu -1.28 -0.52 2.46; Cu 0.00 -2.62 2.49; Cu -2.53 -2.07 -1.70; Cu 2.53 -2.07 -1.70; Cu 0.00 2.04 -3.16; Cu 0.00 1.31 3.58; Cu -1.25 4.07 0.44; Cu 1.25 4.07 0.44; Cu 0.00 3.58 2.50; Cu 2.53 -2.62 2.50; Cu -2.53 -2.62 2.50; Cu 0.00 4.12 -1.69; Cu -3.79 -0.03 -2.35; Cu 3.80 -0.03 -2.35; Cu -1.25 -4.18 -1.00; Cu 1.26 -4.17 -1.00; Cu 3.79 -0.52 2.42; Cu -3.80 -0.52 2.42; Cu -2.53 2.04 -3.17; Cu 2.54 2.04 -3.17; Cu 0.00 -0.03 -4.58; Cu -1.26 -2.09 -3.88; Cu 1.27 -2.09 -3.88; Cu 2.53 1.30 3.59; Cu -2.54 1.30 3.59; Cu 1.25 -4.49 1.42; Cu -1.25 -4.49 1.42; Cu 0.00 -0.86 4.80; Cu -2.53 -0.03 -4.57; Cu 2.54 -0.03 -4.57; Cu 0.00 -4.16 -3.17; Cu 2.53 -0.87 4.79; Cu -2.54 -0.87 4.80; Cu 1.26 -2.95 4.53; Cu -1.26 -2.95 4.53; Cu 1.26 3.24 4.53; Cu -1.27 3.24 4.53; Cu -1.26 4.11 -3.87; Cu 1.27 4.11 -3.87; Cu -1.26 2.03 -5.34; Cu 1.27 2.03 -5.34; Cu 1.26 1.09 5.77; Cu -1.27 1.09 5.77; Cu 0.00 -4.89 3.59; Cu 0.00 -6.19 -0.02; Cu 0.00 -2.10 -6.06; Cu -2.52 -2.10 -6.05; Cu 2.53 -2.10 -6.05; Cu -1.26 -0.04 -6.77; Cu 1.27 -0.04 -6.77; Cu -1.26 -4.16 -5.35; Cu 1.27 -4.16 -5.35; Cu 3.79 1.09 5.77; Cu -3.80 1.09 5.77; Cu 0.00 5.33 4.79; Cu 0.00 -3.05 6.60; Cu 1.26 -0.99 7.12; Cu -1.27 -0.99 7.12; Cu 0.00 4.09 -6.05; Cu 0.00 3.14 6.60; Cu 0.00 6.16 -4.57; Cu 2.52 -3.05 6.60; Cu -2.53 -3.05 6.60; Cu -3.79 -0.04 -6.77; Cu 3.80 -0.04 -6.77; Cu 0.01 2.02 -7.53; Cu 0.00 1.04 7.96; Cu 3.79 -0.99 7.11; Cu -3.79 -0.99 7.12; Cu -2.52 2.02 -7.53; Cu 2.53 2.02 -7.53; Cu 2.53 1.04 7.96; Cu -2.53 1.04 7.96; Cu -1.26 -2.11 -8.24; Cu 1.27 -2.11 -8.24; Cu 0.01 -4.17 -7.53; Cu 0.01 -0.05 -8.96; Cu -1.26 4.08 -8.24; Cu 1.27 4.08 -8.24; Cu -2.52 -0.05 -8.97; Cu 2.54 -0.05 -8.97; Cu 1.26 -3.08 8.72; Cu -1.27 -3.08 8.72; Cu 1.26 3.12 8.72; Cu -1.27 3.12 8.72; Cu 0.00 -1.02 9.36; Cu 0.00 -5.15 7.96; Cu -2.53 -1.02 9.36; Cu 2.53 -1.02 9.36; Cu -1.26 2.01 -9.72; Cu 1.27 2.01 -9.72; Cu -1.26 1.04 10.14; Cu 1.27 1.04 10.14; Cu 0.01 -2.12 -10.41; Cu -1.26 -4.18 -9.72; Cu 1.27 -4.18 -9.72; Cu 0.00 5.18 9.36; Cu 0.01 6.15 -8.97; Cu -3.79 1.04 10.14; Cu 3.79 1.04 10.14; Cu -2.52 -2.12 -10.41; Cu 2.54 -2.12 -10.41; Cu 0.01 4.07 -10.41; Cu -1.25 -0.06 -11.15; Cu 1.27 -0.06 -11.15; Cu 0.00 -3.09 10.88; Cu 0.00 3.11 10.88; Cu -2.53 -3.09 10.88; Cu 2.53 -3.09 10.88; Cu -1.26 -1.03 11.57; Cu 1.27 -1.03 11.57; Cu -3.78 -0.06 -11.15; Cu 3.80 -0.06 -11.15; Cu 0.01 2.00 -11.93; Cu -3.79 -1.03 11.57; Cu 3.80 -1.03 11.57; Cu -2.52 2.00 -11.93; Cu 2.54 2.00 -11.93; Cu 0.00 1.03 12.33; Cu -2.52 1.03 12.33; Cu 2.53 1.03 12.33; Cu 0.01 -4.20 -11.93; Cu -1.25 -2.14 -12.57; Cu 1.28 -2.14 -12.57; Cu -1.25 4.06 -12.58; Cu 1.28 4.06 -12.58; Cu 0.01 -0.07 -13.34; Cu 0.00 -5.16 12.33; Cu -1.26 3.10 13.06; Cu -1.26 -3.10 13.06; Cu 1.27 -3.10 13.06; Cu 1.27 3.10 13.06; Cu -2.52 -0.07 -13.34; Cu 2.54 -0.07 -13.34; Cu 0.01 -1.03 13.77; Cu -2.52 -1.03 13.77; Cu 2.53 -1.03 13.77; Cu -1.25 1.97 -14.18; Cu 1.28 1.97 -14.18; Cu -1.26 1.03 14.52; Cu 1.27 1.03 14.52; Cu 0.01 6.13 -13.34; Cu 0.01 5.16 13.77; Cu -1.25 -4.23 -14.18; Cu 1.28 -4.23 -14.18; Cu 0.01 -2.16 -14.70; Cu -3.79 1.03 14.52; Cu 3.80 1.03 14.52; Cu -2.52 -2.16 -14.70; Cu 2.54 -2.16 -14.70; Cu 0.01 4.03 -14.70; Cu 0.01 3.09 15.24; Cu 0.01 -3.10 15.24; Cu -1.25 -0.11 -15.52; Cu 1.28 -0.11 -15.52; Cu -2.52 3.09 15.24; Cu -2.52 -3.10 15.24; Cu -3.78 -0.11 -15.52; Cu 3.81 -0.11 -15.52; Cu -1.26 -1.04 15.95; Cu 1.27 -1.04 15.95; Cu -3.78 -1.04 15.95; Cu 3.80 -1.04 15.95; Cu 0.01 1.85 -16.49; Cu 0.01 1.02 16.73; Cu -2.51 1.85 -16.50; Cu 2.54 1.85 -16.49; Cu -2.52 1.02 16.73; Cu 2.54 1.02 16.73; Cu -1.25 -2.26 -16.77; Cu 1.28 -2.26 -16.77; Cu 0.01 -4.35 -16.50; Cu -1.25 3.93 -16.77; Cu 1.28 3.93 -16.77; Cu 0.01 -5.17 16.73; Cu 0.01 -0.32 -17.70; Cu -1.26 3.08 17.42; Cu 1.27 3.08 17.42; Cu -1.25 -3.11 17.42; Cu 1.27 -3.11 17.42; Cu -2.52 -0.32 -17.70; Cu 2.54 -0.32 -17.70; Cu 0.01 -1.04 18.13; Cu -2.52 -1.04 18.13; Cu 2.54 -1.04 18.13; Cu 0.01 5.87 -17.70; Cu 0.01 5.15 18.13; Cu -1.25 1.50 -18.85; Cu 1.28 1.50 -18.85; Cu 0.01 -2.59 -18.81; Cu -1.25 1.02 18.95; Cu 1.27 1.02 18.95; Cu 0.01 3.60 -18.81; Cu -2.52 -2.59 -18.81; Cu 2.54 -2.59 -18.81; Cu -3.78 1.50 -18.85; Cu 3.80 1.50 -18.85; Cu -3.78 1.02 18.95; Cu 3.80 1.02 18.95; Cu 0.01 3.07 19.58; Cu 0.01 -3.12 19.58; Cu -1.25 -0.73 -19.86; Cu 1.28 -0.73 -19.86; Cu -2.52 3.07 19.58; Cu 2.54 3.07 19.58; Cu -3.78 -0.73 -19.86; Cu 3.80 -0.73 -19.86; Cu -1.25 -1.05 20.29; Cu 1.28 -1.05 20.29; Cu -3.78 -1.05 20.29; Cu 3.81 -1.05 20.29; Cu -1.25 -3.09 -20.84; Cu 1.28 -3.09 -20.84; Cu -1.25 3.11 -20.84; Cu 1.28 3.10 -20.84; Cu 0.01 0.98 21.25; Cu -2.52 0.98 21.25; Cu 2.54 0.98 21.25; Cu 0.01 -5.22 21.25"}, "run_times": ["relaxations with the learned potential PET-MAD, which propose the guest's sites, 3 runs (108 to 232 atoms): 201 to 441 s each on 16 vCPUs (AMD EPYC).", "r²SCAN relaxation, 4 runs (108 to 109 atoms): 80 to 348 s each on 8 vCPUs (AMD EPYC).", "r²SCAN single point, with a search for lower electronic states, in the DFT code, 2 runs (108 atoms): 354 to 423 s each on 16 vCPUs (AMD EPYC).", "PBEsol stresses of the perfect crystal, for its lattice, in the DFT code (1 atoms): 4 s on 16 vCPUs (AMD EPYC).", "PBEsol single point, with a search for lower electronic states, in the DFT code, 2 runs (108 atoms): 319 to 320 s each on 8 vCPUs (AMD EPYC).", "RPBE stresses of the perfect crystal, for its lattice, in the DFT code (1 atoms): 5 s on 16 vCPUs (AMD EPYC).", "RPBE single point, with a search for lower electronic states, in the DFT code, 2 runs (108 atoms): 384 to 466 s each on 8 vCPUs (AMD EPYC).", "r²SCAN relaxation (232 atoms): 412 s on 16 vCPUs (AMD EPYC).", "r²SCAN relaxation, 9 runs (232 to 233 atoms): 16 to 27 s each on one H100.", "r²SCAN single point, with a search for lower electronic states, in the DFT code, 2 runs (232 atoms): 106 to 165 s each on one H200.", "r²SCAN single point, with a search for lower electronic states, in the DFT code, 9 runs (232 atoms): 124 to 163 s each on one H100.", "PBEsol single point, with a search for lower electronic states, in the DFT code, 4 runs (232 atoms): 48 to 60 s each on one H100.", "PBEsol single point, with a search for lower electronic states, in the DFT code (232 atoms): 39 s on one H200.", "RPBE single point, with a search for lower electronic states, in the DFT code, 3 runs (232 atoms): 48 to 61 s each on one H100.", "RPBE single point, with a search for lower electronic states, in the DFT code, 2 runs (232 atoms): 42 to 58 s each on one H200.", "r²SCAN relaxation (232 atoms): 22 s on one H200.", "r²SCAN relaxation, 4 runs (232 atoms): 327 to 701 s each on 32 vCPUs (AMD EPYC, Intel Xeon)."]}